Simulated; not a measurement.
{"film": "amorphous InGaZnO₄", "defect": "one added F", "series": "Added F atoms in amorphous InGaZnO₄, from site to site", "method": "Plane-wave PAW DFT in our DFT code, at the one k-point (¼, ¼, ¼) and at the film's own fixed lattice. r²SCAN found the structures, with the middle of a smooth cutoff at 330 eV in the searches and then at 540 eV. HSE06, DD-PBE0 and HISS are single points at those structures, at 510 eV. DD-PBE0 has 1/ε∞ = 0.276 of exact exchange, by the film's calculated ε∞, and HISS is a double range-separated hybrid. An even number of electrons was relaxed without spin, and then tested for a lower magnetic state in r²SCAN, but not in the hybrids. \"HSE06, relaxed\" is no single point, but has each structure converged again in HSE06. At each charge DFT relaxed starting structures about the site. Where a first round of those gave a form of the wanted sort, with an even number of electrons, a learned potential proposed more. The lowest form of that sort was taken, which needn't be the lowest in the cell. Where hops were searched, it then settled, step by step, into any lower minimum that it reaches with its charge kept, either over less than 0.2 eV or, if that minimum is no hop away, by a way no higher than its lowest hop. The film wasn't annealed about it. Only the ion F⁻ was searched, between the film's atoms or in the place of an O that it pushes out. The first starts lay within about 3.5 Å of the chosen O, and were followed wherever they relaxed to. A hop moves the defect by over 1.5 Å, or changes which anions are bonded to each other. It keeps its charge all the way, and in r²SCAN has a barrier back of at least 0.15 eV. Ways on which the charge leaves for a band weren't aimed at, and don't count. A move of under 2.5 Å counts only if the ion both loses a metal and gains one. Changing places with an O was hardly searched. A hop may only cross the void that it's in, and leaving that can take several times as much, so the lowest doesn't show how mobile it is. A hop's barrier is r²SCAN's highest saddle over the start, with no zero-point energy or correction for images. Where it has several, those within 0.1 eV of that one were tested too, and some lower ones, as where its prefactor is large. Its rate adds the waiting time over any of them that lengthens the wait by a quarter or more in some method. An untested one may still be the slowest. A rate is along that one way, and counts no time in any minimum but the start. A hop's end may fall further. A single hop may be undone, so these aren't the activation energies of diffusion. Climbing-image nudged elastic bands (NEBs) ran towards the likeliest neighbouring minima. A saddle was sought at each hump, and any that converged was relaxed down both sides, until saddles, or NEBs with no hump, joined the two ends, or a few rounds had run. The lowest hops found are given, with each sort of end in turn. Rates are from harmonic transition-state theory with quantum modes and no thermal expansion, times Skodje and Truhlar's tunnelling factor for a parabolic barrier. A prefactor is one saddle's rate divided by exp(−barrier/kT), so it includes the zero-point energy, which the barrier leaves out. Every method's rate has r²SCAN's prefactor, in which any other mode within 15 cm⁻¹ of zero counts as 15. The modes are the whole cell's, at the lower cutoff. Structures and charges are r²SCAN's. A way that was still unjoined after a few rounds of NEBs was dropped, unless those put it under every joined hop, in which case more were run. In, Ga and Zn count as bonded to O, F or N within 2.65, 2.35 and 2.5 Å, and to Cl within 0.35 more. Two anions are bonded within 2.1 Å, or 2.3 with Cl. A metal's count of O leaves out an added O₂. Its bond to O is broken or made if it passes that length by 0.15 Å on both sides.", "film's_making": "The film is modelled by 8 cubic, periodic and stoichiometric cells of 168 atoms, with no surface and no hydrogen of their own. A learned potential cooled each from a melt, at 10 K/ps from 1,900 to 700 K, at no pressure. r²SCAN relaxed the cells to zero pressure, though a cube keeps a shear stress of about 1 GPa, and aged them: it put a vacancy (neutral, and +2) or a proton at each O, or a hydride beside each metal atom, relaxed, undid that and relaxed again, and kept any form that was over 0.04 eV lower with no O–O or metal–metal bond. A wider search can still find lower ones. A sputtered or ALD film isn't made so, and its structure may differ.", "known_errors": "At 14 sites of seven such defects in two compositions, r²SCAN's search was repeated with about twice the starts and paths. Two, of F and Cl in an O's place, found lower starts and hadn't ended. Of the others' 14 lowest barriers, eight stayed within 0.05 eV, and six fell, by 3 to 23%, so a lower hop is often missed. Converged again in cells four times as large, in r²SCAN at the lower cutoff, 13 barriers moved by 0.06 eV (root mean square; 4% of their mean), and one of them by about 20%. Another, which moves 26 atoms, didn't converge there. At the same structures, 94 r²SCAN barriers, none of them O₂'s, differed in VASP by 0.05 eV (root mean square; 4% of their mean), and the oxide ion's by 9%. Against the RPA at the same structures, 131 barriers of F, Cl, N₂ and the oxide ion differed by 8% in r²SCAN, 4% in HSE06, 5% in DD-PBE0 and 14% in HISS (root mean squares, over their mean of 1.3 eV). These defects' prefactors weren't tested, and nor was the harmonic approximation.", "lab_check": "We know of no measured barrier or rate that is surely this defect's, so these values are unchecked.", "cell": {"atoms": "In24 Ga24 Zn24 O96", "side_Å": 12.92, "film's_density_g/cm³": 5.84}, "site": "cell 8, site 126, an O that was chosen at random, apart from its cell's others", "charges": [{"charge": "−1", "start": {"it_is": "a fluoride ion", "its_anions": [{"atom": "F", "its_metals_(and_how_many_O_each_has)": "In at 2.21 Å (5 O), In at 2.32 Å (6 O)", "Bader_charge_e": -0.81}]}, "search": "21 relaxations at neighbouring places, 29 NEBs and 23 saddles, some of which may be the same", "hops": [{"hop": "F moves to another place", "its_move_Å": 3.52, "its_metals": {"kept": "none", "lost": "In2", "gained": "GaZn2"}, "saddles_on_the_way": 1, "film's_change": {"furthest_move": "F by 3.52 Å", "move_over_0.5_Å": "1 F, 4 O and 1 Zn", "bonds_broken": "3 Zn–O", "bonds_made": "1 In–O and 2 Zn–O"}, "saddle": {"its_unstable_mode_moves_most": "F", "its_anions": [{"atom": "F", "its_metals_(and_how_many_O_each_has)": "Zn at 2.21 Å (4 O), Ga at 2.22 Å (4 O), Ga at 2.27 Å (4 O)", "Bader_charge_e": -0.81}], "atoms_within_3.5_Å_of_the_moving_F_xyz": "F 0.00 0.00 0.00; Zn 0.88 -1.90 -0.71; Ga 0.10 -0.60 2.13; Ga 0.23 2.14 -0.70; O 1.59 -1.30 1.23; O -1.64 1.76 -0.77; Zn 2.62 0.20 0.44; O 1.96 1.56 -1.01; O -1.59 0.35 2.31; O 0.24 2.64 1.09; O 0.07 -1.72 -2.52; Ga -2.18 0.76 -2.23; In -1.90 2.23 1.42; O -0.52 -3.20 -0.38; O -0.88 -2.20 2.42", "imaginary_wavenumber_cm⁻¹": 105}, "end": {"it_is": "a fluoride ion", "its_anions": [{"atom": "F", "its_metals_(and_how_many_O_each_has)": "Zn at 2.01 Å (4 O), Zn at 2.13 Å (4 O), Ga at 2.35 Å (4 O)", "Bader_charge_e": -0.8}]}, "end_over_the_start_eV": {"r²SCAN": 0.42, "HSE06": 0.34, "DD-PBE0": 0.33, "HISS": 0.3}, "barrier_eV": {"r²SCAN": 0.96, "HSE06": 0.92, "DD-PBE0": 0.92, "HISS": 0.92, "HSE06, relaxed": 0.92}, "barrier's_range_across_methods": {"eV": 0.04, "percent_of_their_mean": 4}, "zero-point_change_eV": 0.0, "rates": {"100 °C": {"prefactor_THz": 3.6, "log10_of_the_rate_per_second": {"r²SCAN": -0.3, "HSE06": 0.1, "DD-PBE0": 0.1, "HISS": 0.1, "HSE06, relaxed": 0.2}, "range_in_decades": 0.5}, "250 °C": {"prefactor_THz": 3.9, "log10_of_the_rate_per_second": {"r²SCAN": 3.4, "HSE06": 3.7, "DD-PBE0": 3.7, "HISS": 3.7, "HSE06, relaxed": 3.8}, "range_in_decades": 0.4}, "400 °C": {"prefactor_THz": 4.0, "log10_of_the_rate_per_second": {"r²SCAN": 5.5, "HSE06": 5.7, "DD-PBE0": 5.7, "HISS": 5.7, "HSE06, relaxed": 5.7}, "range_in_decades": 0.3}}, "notes": ["At the end, relaxing in HSE06 led to another structure, with a move of 0.7 Å, so that has no value."]}, {"hop": "F moves to another place", "its_move_Å": 4.81, "its_metals": {"kept": "none", "lost": "In2", "gained": "GaZn2"}, "saddles_on_the_way": 2, "film's_change": {"furthest_move": "F by 4.81 Å", "move_over_0.5_Å": "1 F, 2 O and 1 Zn", "bonds_broken": "3 Zn–O", "bonds_made": "1 In–O and 2 Zn–O"}, "saddle": {"its_unstable_mode_moves_most": "F", "its_anions": [{"atom": "F", "its_metals_(and_how_many_O_each_has)": "Ga at 2.06 Å (4 O), Zn at 2.07 Å (4 O), Zn at 2.20 Å (4 O)", "Bader_charge_e": -0.81}], "atoms_within_3.5_Å_of_the_moving_F_xyz": "F 0.00 0.00 0.00; Ga 0.83 1.76 0.68; Zn -0.88 0.57 -1.79; Zn 1.85 -0.98 0.67; O 1.15 0.44 2.00; O -0.14 2.24 -0.92; O 1.09 -2.27 -0.51; O -2.20 -0.80 -1.26; In -0.92 -0.29 2.66; O -1.47 -2.02 1.49; In -0.90 -2.85 -0.43; O 0.40 -0.03 -3.16; O -2.69 0.39 1.68; Ga -3.30 -0.50 0.19; O 3.39 -0.27 -0.34; Zn 1.09 -1.81 -2.70", "imaginary_wavenumber_cm⁻¹": 48}, "end": {"it_is": "a fluoride ion", "its_anions": [{"atom": "F", "its_metals_(and_how_many_O_each_has)": "Ga at 1.98 Å (4 O), Zn at 2.17 Å (4 O), Zn at 2.40 Å (4 O)", "Bader_charge_e": -0.82}]}, "end_over_the_start_eV": {"r²SCAN": 0.24, "HSE06": 0.24, "DD-PBE0": 0.26, "HISS": 0.36, "HSE06, relaxed": 0.23}, "barrier_eV": {"r²SCAN": 1.29, "HSE06": 1.25, "DD-PBE0": 1.24, "HISS": 1.22}, "barrier's_range_across_methods": {"eV": 0.07, "percent_of_their_mean": 5}, "zero-point_change_eV": 0.01, "rates": {"100 °C": {"prefactor_THz": 4.5, "log10_of_the_rate_per_second": {"r²SCAN": -4.8, "HSE06": -4.3, "DD-PBE0": -4.2, "HISS": -3.9}, "range_in_decades": 0.9}, "250 °C": {"prefactor_THz": 5.2, "log10_of_the_rate_per_second": {"r²SCAN": 0.3, "HSE06": 0.7, "DD-PBE0": 0.7, "HISS": 0.9}, "range_in_decades": 0.6}, "400 °C": {"prefactor_THz": 5.6, "log10_of_the_rate_per_second": {"r²SCAN": 3.1, "HSE06": 3.4, "DD-PBE0": 3.4, "HISS": 3.6}, "range_in_decades": 0.5}}, "notes": ["At the saddle, a run in relaxed HSE06 failed."]}], "barriers_of_the_other_hops_that_were_found,_in_r²SCAN_at_the_lower_cutoff_eV": [1.31, 1.33, 1.65]}], "note_on_the_runs": "A run of rough relaxations has up to four, with the time of all and the steps of the longest.", "run_times": ["rough r²SCAN relaxations of a search, in our DFT code, 6 runs (169 atoms): 623 to 1,568 s each on 4 vCPUs (AMD EPYC, Intel Xeon).", "rough r²SCAN bands, with their saddles and descents, in our DFT code, 29 runs (169 atoms): 199 to 8,844 s each on 4 vCPUs (AMD EPYC, Intel Xeon).", "r²SCAN saddle search and single point, in our DFT code, 2 runs (169 atoms): 245 to 415 s each on 8 vCPUs (AMD EPYC).", "single points in HSE06, DD-PBE0, HISS, with the search for lower states, in our DFT code, 4 runs (169 atoms): 48 to 57 s each on one H100.", "HSE06 saddle search and single point, in our DFT code (169 atoms): 37 s on one H100.", "r²SCAN relaxation and single point, in our DFT code, 2 runs (169 atoms): 291 to 722 s each on 8 vCPUs (AMD EPYC, Intel Xeon).", "HSE06 relaxation and single point, in our DFT code, 2 runs (169 atoms): 35 to 48 s each on one H100.", "the whole cell's rough r²SCAN force constants, by finite differences, in our DFT code, 3 runs (169 atoms): 224 to 289 s each on one H100."]}